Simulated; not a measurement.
{"property": "energy of slip along a plane", "host": "WSi2", "host_structure": "C11b", "slip": "slip by [1 0 0] on (0 0 1)", "series": ["The slip by [1 0 0] on (0 0 1) in C11b crystals", "Slip in C11b WSi2"], "definition": "It's the generalised stacking-fault energy: the excess over the perfect crystal, for each unit of area, as the crystal above a plane slips on that below. Its highest value is the unstable fault energy, and isn't a dislocation's Peierls barrier. On the straight path the atoms and the cell relax only along the normal. Its second half mirrors its first. On the free path they also relax sideways, at right angles to the vector. No atom relaxes along the vector, and the plane keeps its smallest cell, so a lower route may exist. Where the plane has unlike gaps between its layers of atoms, the curve is for one of them, which the structure shows.", "method": "r²SCAN, with plane waves and PAW, in a leaning periodic cell of 18 atoms with no vacuum, and one slip plane in its 23 Å. The learned potential PET-MAD mapped 121 shifts, up to 1.1 Å to either side of the straight path, in each of 2 gaps between atomic planes, and chose the gap. Its lowest route gave the free path's starts. The plane waves faded out smoothly about a cutoff of 330 eV, with Gaussian smearing of 0.2 eV, and energies are taken to zero width. It was relaxed on 10×10×1 k-points, and its energy is on 17×17×2 (generalised). The DFT code's search for lower electronic states ran on each final structure, and included magnetic ones. PBEsol, RPBE and LDA repeated the highest points as single points on r²SCAN's structures, at 330, 330 and 330 eV. The structures were scaled by 0.999 for PBEsol, 1.011 for RPBE and 0.993 for LDA, which brings the pure host to that functional's own volume. There is no spin–orbit coupling, and no vibration or temperature. Neighbours are listed out to 3.15 Å, or to 1.22 times the nearest one's distance if that is more.", "known_errors": "The energy of slip hasn't been checked against measurements. Cells half as long again moved six curves' tops by 0.3% on average. A search on a wider grid, with about four times the points, found no lower unbroken path for any of 20 curves drawn at random.", "geometry_r2SCAN": {"vector_in_the_printed_cells_ang": [0.0, 3.211, 0.0], "its_length_ang": 3.211, "gap_between_the_atomic_planes_ang": 1.324}, "straight_path": {"highest_energy_mJ_per_m2": {"r2SCAN": 3447, "PBEsol": 3389, "RPBE": 3066, "LDA": 3416}, "agreement": "The methods agree on the sign. They span 381, or 11% of their mean size.", "its_share_of_the_vector": 0.5, "steepest_slope_r2SCAN_GPa": 36.91, "curve_r2SCAN": {"share_of_the_vector": [0.083, 0.167, 0.25, 0.333, 0.417, 0.5], "energy_mJ_per_m2": [314, 1116, 2085, 2901, 3318, 3447], "restoring_stress_GPa": [22.36, 35.01, 34.69, 22.22, 8.87, 0.0], "expansion_along_the_normal_ang": [0.02, 0.07, 0.19, 0.42, 0.64, 0.72], "shortest_distance_across_the_plane_ang": ["Si–Si 2.50", "Si–Si 2.43", "Si–Si 2.42", "Si–Si 2.48", "Si–Si 2.55", "Si–Si 2.57"]}, "at_the_highest_point_r2SCAN": {"on_the_coarser_mesh_mJ_per_m2": 3380, "nearest_inequivalent_atoms": [{"element": "Si", "height_ang": -4.89, "neighbours_ang": "1 W at 2.556, 1 Si at 2.597, 4 Si at 2.618, 4 W at 2.625", "bader_charge_e": -0.01}, {"element": "Si", "height_ang": -3.59, "neighbours_ang": "1 Si at 2.582, 4 W at 2.593, 4 Si at 2.618, 1 W at 2.621", "bader_charge_e": -0.03}, {"element": "W", "height_ang": -2.34, "neighbours_ang": "1 Si at 2.556, 4 Si at 2.593, 4 Si at 2.632", "bader_charge_e": 0.14}, {"element": "Si", "height_ang": -1.01, "neighbours_ang": "2 Si at 2.573, 1 Si at 2.582, 4 W at 2.632", "bader_charge_e": -0.15}], "cell_ang": [[3.211, 0.0, 0.0], [0.0, 3.211, 0.0], [0.0, -1.606, 24.128]], "atoms_ang": ["Si 0.000 0.000 0.304", "W 1.606 1.606 1.593", "Si 0.000 0.000 2.889", "Si 1.606 1.606 4.216", "W 0.000 0.000 5.496", "Si 1.606 1.606 6.814", "Si 0.000 0.000 8.117", "W 1.606 1.606 9.370", "Si 0.000 0.000 10.700", "Si 1.606 0.000 12.711", "W 0.000 1.606 14.041", "Si 1.606 0.000 15.293", "Si 0.000 1.606 16.597", "W 1.606 0.000 17.915", "Si 0.000 1.606 19.194", "Si 1.606 0.000 20.522", "W 0.000 1.606 21.818", "Si 1.606 0.000 23.106"]}}, "free_path": "It leapt 1.6 Å sideways between two points, past a ridge that wasn't calculated, so it gives no barrier.", "perfect_crystal_r2SCAN": {"space_group": "I4/mmm (139)", "unstrained_cell_to_which_the_indices_refer": {"a_ang": 3.211, "b_ang": 3.211, "c_ang": 7.804, "alpha": 90.0, "beta": 90.0, "gamma": 90.0}, "bulk_modulus_at_fixed_shape_and_sites_GPa": 237, "atoms": [{"element": "Si", "neighbours_ang": "1 Si at 2.578, 5 W at 2.611, 4 Si at 2.629", "bader_charge_e": -0.04}, {"element": "W", "neighbours_ang": "10 Si at 2.611", "bader_charge_e": 0.08}]}, "run_times": ["r²SCAN relaxation of the perfect crystal, in the DFT code (3 atoms): 45 s on 8 vCPUs (AMD EPYC).", "a search of paths of slip on the learned potential PET-MAD (9 atoms): 27 s on 16 vCPUs (AMD EPYC).", "r²SCAN single points of the perfect crystal, in the DFT code (18 atoms): 31 s on 8 vCPUs (AMD EPYC).", "r²SCAN relaxations and single points along a slip, in the DFT code, 3 runs (18 atoms): 121 to 993 s each on 16 vCPUs (AMD EPYC).", "PBEsol search for the perfect crystal's volume, in the DFT code (3 atoms): 11 s on 8 vCPUs (AMD EPYC).", "PBEsol single points on r²SCAN's structures, in the DFT code (18 atoms): 52 s on 16 vCPUs (AMD EPYC).", "RPBE search for the perfect crystal's volume, in the DFT code (3 atoms): 21 s on 8 vCPUs (AMD EPYC).", "RPBE single points on r²SCAN's structures, in the DFT code (18 atoms): 67 s on 16 vCPUs (AMD EPYC).", "LDA search for the perfect crystal's volume, in the DFT code (3 atoms): 15 s on 8 vCPUs (AMD EPYC).", "LDA single points on r²SCAN's structures, in the DFT code (18 atoms): 44 s on 16 vCPUs (AMD EPYC)."]}